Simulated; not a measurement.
{"series": "Interstitial F at the 1/2⟨110⟩ edge dislocation in fcc elements", "what_changes": "the host", "about": "These values are gathered from the members' own records, and the series may have further members that aren't given here. A pair of members is compared in the methods that have both. The methods disagree on it if two put it in opposite orders, each by more than any stated margin, and it's otherwise too close to tell if one is within that margin. Signs are counted likewise. A percentage is null where the mean size is within the margin. Agreement between methods doesn't show that they're right.", "quantities": [{"quantity": "the binding energy at the best place found, in eV (positive for attraction)", "methods_and_checks": ["Plane-wave PAW DFT, on periodic arrays of dislocations 1 to 4 nm apart. PBEsol relaxed the structures, or RPBE those of Fe, Co and Ni, and the other methods are single points. This kind of calculation narrowly missed its check against measurements. r²SCAN gave 9 of 13 bindings within a factor of 1.5 (median error 18%), while H in Al, N in Fe, O in Ta and Ag in Al were 36 to 70% too weak. Differences between like cases had 13 of 16 signs right, but a median error of 53%, where 50% was allowed. That covers only the hosts Al, Fe, Ni, Cu, Ag, Ta and W."], "members": [{"member": "Al"}, {"member": "Ni"}, {"member": "Cu"}, {"member": "Rh"}, {"member": "Pd"}, {"member": "Ag"}, {"member": "Ir"}, {"member": "Pt"}, {"member": "Au", "r²SCAN": 0.9}]}]}